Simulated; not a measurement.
{"formula": "Pd6AuIn", "space_group": "C2/m", "property": "Bader charges", "method": {"name": "r²SCAN, with Bader's analysis of the density", "program": "our DFT code", "known_error": "In our tests on over 100 crystals, our DFT code's and VASP's mean charges of an element differed by 0.01 e in the median, and by about 0.3 e at most, in perchlorates, where our DFT code's match a calculation with all the electrons."}, "notes": ["Sites are numbered by element in the order of the structure's list, and are given only where an element's atoms differ by 0.05 e or more.", "A Bader charge is not an oxidation state: in a salt it's usually smaller, and in an alloy it also counts how the atoms share the space.", "Our own script averages the atoms' charges, and gives any maximum of the density on a bond between two like atoms of a non-metal or metalloid to those atoms.", "Electrons between the atoms, as in an electride, count as an atom's unless the density has a maximum there.", "The values leave out spin–orbit coupling."], "caution": "The crystal's structure or ground state is in some doubt; see the notes after the results.", "structure": {"cell": {"a": 8.911, "b": 3.983, "c": 7.926, "beta": 116.45}, "sites": [["Pd", "4i", 0.2488, 0, 0.8748], ["Pd", "4i", 0.2507, 0, 0.3738], ["Pd", "4i", 0.4984, 0, 0.7491], ["Au", "2a", 0, 0, 0], ["In", "2c", 0, 0, 0.5]], "relaxed_in": "r²SCAN", "starting_structure": "a guess, made by putting other elements into another crystal's structure, and relaxing or resizing it with learned potentials"}, "values": {"mean_charges_e": {"Pd": -0.12, "Au": -0.18, "In": 0.87}, "charges_of_unlike_sites_e": {"Pd1": -0.05, "Pd2": -0.18, "Pd3": -0.11}, "mean_basin_volumes_Å3": {"Pd": 15.7, "Au": 17.4, "In": 14.4}}, "ground_state": {"method": "r²SCAN", "program": "our DFT code", "energy_above_hull_meV_per_atom": 0, "magnetic_order": "none"}, "notes_on_the_results": {"notes": ["The remaining notes are on the crystal's structure and ground state.", "Learned potentials relaxed some other structures of this formula and put them higher, and DFT didn't calculate them, so one may still be lower."]}, "run_times": {"this_property": ["Our DFT code, r²SCAN single point with Bader charges (8 atoms, 800 k-points): 19 s on 16 vCPUs (AMD EPYC)."]}}